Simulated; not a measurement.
{"formula": "Y2Pd2O5", "space_group": "P4_2/m", "property": "orbital make-up of the electronic states", "method": {"name": "r²SCAN, with Löwdin's projections of the states", "program": "our DFT code", "known_error": "In our tests on 61 crystals, our DFT code and VASP agreed within 0.05 eV on a centre and 1 point on a share nine times in ten, but another choice of orbitals often changes a share by 10 to 60% of itself, and typically moves a centre by 0.1 eV, or by 0.3 for an early metal's d and 0.7 for a metal's p."}, "notes": ["Our DFT code projects the states on free atoms' orbitals, made orthogonal by Löwdin's method, and our own script averages over energy, so counts and shares are approximate.", "A shell's centre is the mean energy of the middle 80% of its filled states, over all its element's atoms, and its marks are the means around their 10% and 90% points. Its count includes its share of the bonds, so a formally empty shell has one too.", "What a shell has below the lowest energy that is counted, as in the 2s bands of N, O and F, is left out, so its count can be short.", "Energies are from the valence-band top, and states are counted down to −12 eV. A shell may have gaps between its marks, so its centre is a mean and needn't be a level. Weight in a distant band can pull a mark far out, and the centre too.", "The shares of the highest filled and the lowest empty state are means over any states that are degenerate with them. Those within 0.3 eV can differ, since a flatter band nearby can outweigh that state.", "The rest of the states lies in shells that aren't named, such as most elements' outer s, or in no orbital, as between the atoms. Most metals' empty p shells aren't projected on, so their neighbours' counts and shares take in part of that weight.", "The d shell of Y is wide enough to take in part of the neighbours' states, so its weight in the filled states can be too high.", "The remaining notes are on the crystal's structure and ground state.", "In our tests on compounds of Rh, Ir, Pd, Pt or Au with oxygen or a halogen, the gap in r²SCAN was typically 30 to 50% narrower than HSE06's, which may itself be too wide."], "values": {"filled_shells": {"Y 4d": {"electrons_per_atom": 1.2, "centre_eV": -3.77, "lower_mark_eV": -5.7, "upper_mark_eV": -1.3}, "Pd 4d": {"electrons_per_atom": 8.6, "centre_eV": -2.41, "lower_mark_eV": -5.7, "upper_mark_eV": -0.5}, "O 2p": {"electrons_per_atom": 4.9, "centre_eV": -3.61, "lower_mark_eV": -5.8, "upper_mark_eV": -1.1}}, "shares_within_0.3_eV_of_the_valence_band_top_percent": {"Pd 4d": 65, "O 2p": 24, "Y 4d": 3, "the rest": 8}, "shares_within_0.3_eV_of_the_conduction_band_bottom_percent": {"Pd 4d": 54, "O 2p": 32, "Y 4d": 3, "the rest": 11}, "shares_of_the_highest_filled_state_percent": {"Pd 4d": 63, "O 2p": 26, "Y 4d": 2, "the rest": 9}, "shares_of_the_lowest_empty_state_percent": {"Pd 4d": 57, "O 2p": 27, "Y 4d": 4, "the rest": 13}}, "structure": {"cell": {"a": 6.405, "c": 5.465}, "sites": [["Y", "4j", 0.1028, 0.2557, 0], ["Pd", "4j", 0.4046, 0.703, 0], ["O", "2e", 0, 0, 0.25], ["O", "8k", 0.1891, 0.6064, 0.2415]], "relaxed_in": "r²SCAN", "starting_structure": "a guess, made by putting other elements into another crystal's structure, and relaxing or resizing it with learned potentials"}, "ground_state": {"method": "r²SCAN", "program": "our DFT code", "energy_above_hull_meV_per_atom": 3, "magnetic_order": "none"}, "run_times": {"this_property": ["Our DFT code, r²SCAN single point with density of states (18 atoms, 80 k-points, 810-point k-mesh for the density of states): 22 s on 16 vCPUs (AMD EPYC)."]}}